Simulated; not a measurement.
{"material": "Fm-3m CsH(100) on Pm-3m Ca₃SnO(100)", "family": "junctions of semiconductors and insulators", "design": {"substrate": "Ca3SnO", "film": "CsH", "fit": 1}, "method": "One abrupt interface between two stoichiometric slabs in vacuum, at 0 K, with the film strained to the substrate. Indices are on the axes of each space group's standard setting. Each crystal was relaxed beforehand in r²SCAN+rVV10 in VASP. The learned potential PET-MAD ranked its faces and endings, and with D3 chose the arrangement, and but for magnetic metals and some other magnets set the film's thinning and inner displacements and each slab's far face, which DFT holds as they are. r²SCAN+rVV10 in our DFT code (PAW, 480 eV, dipole correction) relaxed up to 6 Å on each side of the interface, and the same atoms of each slab alone, for up to three pairs of endings. The values are those of the pair with the highest work of separation less the cost of its two cuts, which is the potential's less what the bare slabs gain in DFT. Band edges are those of the unstrained bulk crystals in HSE06, plus any spin–orbit shift from r²SCAN in VASP, lined up by the atoms' potentials in each slab's middle, and followed to the interface along any field there.", "check_against_measurements": {"summary": "The valence offsets were compared with published measurements on 103 pairs, whatever face was measured, and the conduction offsets on 40, many of them derived from measured gaps. They were 0.91 and 0.93 eV off (root mean square). Half of the valence offsets were within 0.38 eV, but 19 missed by over 1 eV, and the worst by 3.9 eV. Sorted afterwards, those with a face that is said to be made neutral by a partly filled plane, or with a warning of a field, did no better than predicting no change, and those with a gap of over 6 eV were about 1.2 eV off. The work and the dipole are unchecked. About a fifth of the library was added after this comparison: most of its magnets, ordered alloys and semimetals, every crystal of over 24 atoms, and those with Pr, Nd or a noble gas.", "properties": {"valence offset": {"bar": "missed, with a mean error in a change of 0.92 eV, against a bar of 0.35 and 1.76 for predicting no change", "least_change_taken_as_resolved": "0.95 eV"}, "conduction offset": {"bar": "missed, with a mean error in a change of 0.70 eV, against a bar of 0.35 and 1.42 for predicting no change", "least_change_taken_as_resolved": "0.95 eV"}}}, "known_limit": "Our DFT code often warns that a k-mesh, which is shifted off Γ, lacks the crystal's symmetry. For 107 bulk crystals with that warning, the HSE06 gaps were within 0.1 eV of VASP's. Its effect on the slabs is untested.", "warnings": ["Nothing tests how far the two crystals would react in time, or whether this interface could be grown. Other faces, endings or oxygen contents can give very different values."], "caution": "Some of these results are doubtful; see the notes after them.", "substrate": {"formula": "Ca3SnO", "space_group": "Pm-3m", "lattice_lengths_A": [4.809, 4.809, 4.809], "face": "(100)", "cells_in_the_ending": 2, "outer_planes_before_relaxing": "Ca₂O, Ca₂Sn₂ at 2.4 Å", "on_the_relaxed_bare_face": "each element's outermost atom lies at a depth of 0.0 Å for O, 0.0 Å for Ca and 2.1 Å for Sn", "hse06_gap_eV": 0.24, "r2scan_rvv10_gap_without_spin_orbit_coupling_eV": 0.12, "spin_orbit_coupling_included": true, "bare_ionisation_energy_eV": 1.55, "bare_electron_affinity_eV": 1.31}, "film": {"formula": "CsH", "space_group": "Fm-3m", "lattice_lengths_A": [6.315, 6.315, 6.315], "face": "(100)", "cells_in_the_ending": 1, "outer_planes_before_relaxing": "CsH, CsH at 3.2 Å", "on_the_relaxed_bare_face": "each element's outermost atom lies at a depth of 0.0 Å for Cs and 0.2 Å for H", "note": "The lattice lengths are the unstrained crystal's, and the bare levels the strained film's.", "hse06_gap_eV": 3.22, "r2scan_rvv10_gap_without_spin_orbit_coupling_eV": 2.56, "spin_orbit_coupling_included": true, "bare_ionisation_energy_eV": 3.41, "bare_electron_affinity_eV": 0.19}, "fit": "5 cells of CsH(100) on 4 of Ca₃SnO(100), with [031] along [001], in 92.5 Å² and 160 atoms; the film is strained by −3.7% and −3.7% in the plane and −0.3% along its normal", "values": {"valence_offset_eV": -3.66, "conduction_offset_eV": -0.68, "work_of_separation_J_per_m2": 0.63, "shortest_distance_across_A": 2.3, "interface_dipole_eV": -1.79, "alignment": "a broken gap (type III), with the lower conduction edge in CsH and the higher valence edge in Ca₃SnO"}, "standard_errors": {"valence_offset_eV": 0.2, "conduction_offset_eV": 0.2, "interface_dipole_eV": 0.2}, "definitions": {"valence_offset_eV": "The film's valence edge less the substrate's.", "conduction_offset_eV": "The film's conduction edge less the substrate's.", "work_of_separation_J_per_m2": "The energy to part the interface into two relaxed slabs, with the film still strained.", "shortest_distance_across_A": "The shortest distance between an atom of the substrate and one of the film.", "interface_dipole_eV": "How far joining raises the film's levels against the substrate's, from where a common vacuum level puts them.", "standard_errors": "Rough allowances for tied endings, a field in a slab, charge in r²SCAN's bands or a semimetal's gap on the k-mesh. They aren't statistical, and leave out the method's own error."}, "search": ["the learned potential PET-MAD, with D3's dispersion, relaxed 32 placings, and has a work of separation of 0.74 J/m² for this one", "Ca₃SnO(100) is made neutral by a partly filled outer plane, and ends, before relaxing and in 2 cells of its face, in Ca₂O, Ca₂Sn₂ at 2.4 Å", "CsH ends, before relaxing and in one cell of its face, in CsH, CsH at 3.2 Å"], "other_endings": [], "bonding": "shortest distance across 2.30 Å (H–Ca, the film's atom first); contacts within 1.17 times their covalent radii and 0.7 Å of both atoms' shortest: H–Ca 4.3 per nm² at 2.30–2.40 Å, Cs–O 3.2 per nm² at 2.99–3.11 Å, Cs–Ca 1.1 per nm² at 3.75 Å", "structure": {"cell_A": [[0.0, 9.618, 0.0], [-9.618, 0.0, 0.0], [0.0, 0.0, 56.0]], "symbols": "Ca Ca O Ca Sn Ca Sn Ca Ca O Ca Ca O Ca Sn Ca Sn Ca Ca O Ca Ca O Ca Sn Ca Sn Ca Ca O Ca Ca O Ca Sn Ca Sn Ca Ca O Ca Ca O Ca Sn Ca Sn Ca Ca O Ca Ca O Ca Sn Ca Sn Ca Ca O Ca Ca O Ca Sn Ca Sn Ca Ca O Ca Ca O Ca Sn Ca Sn Ca Ca O Ca Ca O Ca Sn Ca Sn Ca Ca O Ca Ca O Ca Sn Ca Sn Ca Ca O Cs H Cs H Cs H Cs H Cs H Cs H Cs H Cs H Cs H Cs H Cs H Cs H Cs H Cs H Cs H Cs H Cs H Cs H Cs H Cs H Cs H Cs H Cs H Cs H Cs H Cs H Cs H Cs H Cs H Cs H", "substrate_atoms": 100, "positions_from_the_learned_potential_A": [[-0.24, 2.4, 6.9], [-2.87, 9.61, 6.86], [-2.35, 2.41, 6.85], [-2.69, 2.4, 9.13], [-0.01, 0.0, 8.98], [-6.95, 2.4, 9.08], [-4.83, 9.62, 9.31], [-0.01, 2.41, 11.41], [-2.39, 0.0, 11.54], [-2.39, 2.4, 11.57], [-4.81, 2.41, 11.63], [-7.23, 0.0, 11.5], [-7.23, 2.4, 11.49], [-2.4, 2.4, 13.93], [0.0, 0.0, 13.93], [-7.21, 2.4, 13.93], [-4.81, 0.0, 13.93], [0.0, 2.4, 16.33], [-2.4, 0.0, 16.33], [-2.4, 2.4, 16.33], [-4.81, 2.4, 16.33], [-7.21, 0.0, 16.33], [-7.21, 2.4, 16.33], [-2.4, 2.4, 18.73], [0.0, 0.0, 18.73], [-7.21, 2.4, 18.73], [-4.81, 0.0, 18.73], [0.0, 2.4, 21.14], [-2.4, 0.0, 21.14], [-2.4, 2.4, 21.14], [-4.81, 2.4, 21.14], [-7.21, 0.0, 21.14], [-7.21, 2.4, 21.14], [-2.4, 2.4, 23.54], [0.0, 0.0, 23.54], [-7.21, 2.4, 23.54], [-4.81, 0.0, 23.54], [-9.61, 2.4, 25.91], [-2.4, 0.01, 25.96], [-2.4, 2.41, 25.98], [-4.82, 2.42, 26.04], [-7.2, 9.62, 25.95], [-7.21, 2.41, 25.92], [-2.25, 2.42, 28.36], [-0.05, 9.61, 28.33], [-7.41, 2.36, 28.39], [-4.8, 9.59, 28.24], [-4.94, 1.98, 30.61], [-7.57, 0.01, 30.78], [-7.08, 2.39, 30.64], [-0.24, 7.21, 6.9], [-2.87, 4.8, 6.86], [-2.35, 7.22, 6.85], [-2.69, 7.21, 9.13], [-0.01, 4.81, 8.98], [-6.95, 7.21, 9.08], [-4.83, 4.81, 9.31], [-0.01, 7.22, 11.41], [-2.39, 4.81, 11.54], [-2.39, 7.21, 11.57], [-4.81, 7.21, 11.63], [-7.23, 4.81, 11.5], [-7.23, 7.21, 11.49], [-2.4, 7.21, 13.93], [0.0, 4.81, 13.93], [-7.21, 7.21, 13.93], [-4.81, 4.81, 13.93], [0.0, 7.21, 16.33], [-2.4, 4.81, 16.33], [-2.4, 7.21, 16.33], [-4.81, 7.21, 16.33], [-7.21, 4.81, 16.33], [-7.21, 7.21, 16.33], [-2.4, 7.21, 18.73], [0.0, 4.81, 18.73], [-7.21, 7.21, 18.73], [-4.81, 4.81, 18.73], [0.0, 7.21, 21.14], [-2.4, 4.81, 21.14], [-2.4, 7.21, 21.14], [-4.81, 7.21, 21.14], [-7.21, 4.81, 21.14], [-7.21, 7.21, 21.14], [-2.4, 7.21, 23.54], [0.0, 4.81, 23.54], [-7.21, 7.21, 23.54], [-4.81, 4.81, 23.54], [-9.6, 7.21, 25.9], [-2.4, 4.8, 25.97], [-2.4, 7.2, 25.95], [-4.83, 7.19, 26.01], [-7.21, 4.81, 25.99], [-7.21, 7.2, 25.91], [-2.28, 7.22, 28.27], [-0.0, 4.81, 28.32], [-7.4, 7.26, 28.4], [-4.71, 4.81, 28.53], [-4.94, 7.52, 30.66], [-7.23, 4.8, 30.58], [-7.1, 7.24, 30.69], [-3.82, 7.17, 49.15], [-2.88, 0.44, 49.03], [-6.7, 8.15, 45.95], [-3.81, 7.19, 46.01], [-3.82, 7.18, 42.79], [-6.7, 8.15, 42.79], [-6.7, 8.15, 39.64], [-3.82, 7.18, 39.64], [-3.79, 7.15, 36.63], [-6.68, 8.09, 36.56], [-6.93, 7.67, 33.72], [-3.93, 7.02, 32.71], [-9.6, 9.1, 49.15], [-8.65, 2.36, 49.03], [-2.85, 0.45, 45.95], [-9.58, 9.11, 46.01], [-9.59, 9.11, 42.79], [-2.85, 0.45, 42.79], [-2.85, 0.45, 39.64], [-9.59, 9.11, 39.64], [-9.55, 9.13, 36.57], [-2.9, 0.46, 36.26], [-2.6, 9.55, 33.36], [-9.03, 9.43, 32.61], [-1.9, 3.33, 49.15], [-0.95, 6.21, 49.03], [-4.77, 4.3, 45.95], [-1.89, 3.34, 46.01], [-1.89, 3.34, 42.79], [-4.78, 4.3, 42.79], [-4.78, 4.3, 39.64], [-1.89, 3.34, 39.64], [-1.86, 3.37, 36.62], [-4.79, 4.27, 36.3], [-4.74, 4.32, 33.35], [-3.17, 2.34, 31.95], [-7.67, 5.25, 49.15], [-6.72, 8.13, 49.03], [-0.92, 6.23, 45.95], [-7.66, 5.27, 46.01], [-7.66, 5.26, 42.79], [-0.93, 6.22, 42.79], [-0.93, 6.22, 39.64], [-7.66, 5.26, 39.64], [-7.76, 5.12, 36.54], [-0.93, 6.26, 36.24], [-0.48, 6.79, 31.65], [-7.75, 4.93, 32.84], [-5.75, 1.4, 49.15], [-4.8, 4.29, 49.03], [-8.62, 2.38, 45.95], [-5.74, 1.42, 46.01], [-5.74, 1.41, 42.79], [-8.62, 2.38, 42.79], [-8.62, 2.38, 39.64], [-5.74, 1.41, 39.64], [-5.81, 1.39, 36.61], [-8.68, 2.33, 36.46], [-0.13, 2.65, 31.89], [-5.44, 9.59, 31.9]], "relaxed_positions_A": [[-0.24, 2.4, 6.9], [-2.87, 9.61, 6.86], [-2.35, 2.41, 6.85], [-2.69, 2.4, 9.13], [-0.01, 0.0, 8.98], [-6.95, 2.4, 9.08], [-4.83, 9.62, 9.31], [-0.01, 2.41, 11.41], [-2.39, 0.0, 11.54], [-2.39, 2.4, 11.57], [-4.81, 2.41, 11.63], [-7.23, 0.0, 11.5], [-7.23, 2.4, 11.49], [-2.4, 2.4, 13.93], [0.0, 0.0, 13.93], [-7.21, 2.4, 13.93], [-4.81, 0.0, 13.93], [0.0, 2.4, 16.33], [-2.4, 0.0, 16.33], [-2.4, 2.4, 16.33], [-4.81, 2.4, 16.33], [-7.21, 0.0, 16.33], [-7.21, 2.4, 16.33], [-2.4, 2.4, 18.73], [0.0, 0.0, 18.73], [-7.21, 2.4, 18.73], [-4.81, 0.0, 18.73], [0.0, 2.4, 21.14], [-2.4, 0.0, 21.14], [-2.4, 2.4, 21.14], [-4.81, 2.4, 21.14], [-7.21, 0.0, 21.14], [-7.21, 2.4, 21.14], [-2.4, 2.4, 23.54], [0.0, 0.0, 23.54], [-7.21, 2.4, 23.54], [-4.81, 0.0, 23.54], [-9.61, 2.4, 25.89], [-2.41, 0.01, 25.92], [-2.4, 2.41, 25.96], [-4.81, 2.42, 26.03], [-7.2, 9.62, 25.94], [-7.21, 2.41, 25.93], [-2.24, 2.41, 28.33], [-0.06, 9.61, 28.31], [-7.41, 2.36, 28.37], [-4.78, 9.59, 28.26], [-4.92, 2.03, 30.57], [-7.55, 0.05, 30.77], [-7.07, 2.41, 30.63], [-0.24, 7.21, 6.9], [-2.87, 4.8, 6.86], [-2.35, 7.22, 6.85], [-2.69, 7.21, 9.13], [-0.01, 4.81, 8.98], [-6.95, 7.21, 9.08], [-4.83, 4.81, 9.31], [-0.01, 7.22, 11.41], [-2.39, 4.81, 11.54], [-2.39, 7.21, 11.57], [-4.81, 7.21, 11.63], [-7.23, 4.81, 11.5], [-7.23, 7.21, 11.49], [-2.4, 7.21, 13.93], [0.0, 4.81, 13.93], [-7.21, 7.21, 13.93], [-4.81, 4.81, 13.93], [0.0, 7.21, 16.33], [-2.4, 4.81, 16.33], [-2.4, 7.21, 16.33], [-4.81, 7.21, 16.33], [-7.21, 4.81, 16.33], [-7.21, 7.21, 16.33], [-2.4, 7.21, 18.73], [0.0, 4.81, 18.73], [-7.21, 7.21, 18.73], [-4.81, 4.81, 18.73], [0.0, 7.21, 21.14], [-2.4, 4.81, 21.14], [-2.4, 7.21, 21.14], [-4.81, 7.21, 21.14], [-7.21, 4.81, 21.14], [-7.21, 7.21, 21.14], [-2.4, 7.21, 23.54], [0.0, 4.81, 23.54], [-7.21, 7.21, 23.54], [-4.81, 4.81, 23.54], [-9.6, 7.22, 25.89], [-2.38, 4.8, 25.95], [-2.4, 7.21, 25.93], [-4.82, 7.2, 25.99], [-7.22, 4.81, 25.98], [-7.21, 7.21, 25.93], [-2.29, 7.23, 28.25], [0.01, 4.81, 28.28], [-7.4, 7.27, 28.39], [-4.7, 4.83, 28.53], [-4.95, 7.51, 30.63], [-7.23, 4.79, 30.55], [-7.11, 7.25, 30.69], [-3.86, 7.13, 49.07], [-2.91, 0.39, 48.95], [-6.73, 8.1, 45.87], [-3.84, 7.14, 45.93], [-3.85, 7.14, 42.71], [-6.73, 8.1, 42.71], [-6.73, 8.1, 39.56], [-3.85, 7.14, 39.56], [-3.8, 7.14, 36.4], [-6.71, 8.06, 36.61], [-6.9, 7.65, 33.65], [-4.01, 7.05, 32.77], [-9.63, 9.05, 49.07], [-8.68, 2.32, 48.95], [-2.88, 0.41, 45.87], [-9.61, 9.07, 45.93], [-9.62, 9.06, 42.71], [-2.88, 0.41, 42.71], [-2.88, 0.41, 39.56], [-9.62, 9.06, 39.56], [-9.57, 9.09, 36.32], [-2.9, 0.44, 36.28], [-2.55, 9.54, 33.09], [-8.94, 9.49, 32.77], [-1.93, 3.28, 49.07], [-0.98, 6.16, 48.95], [-4.8, 4.26, 45.87], [-1.92, 3.3, 45.93], [-1.92, 3.29, 42.71], [-4.81, 4.25, 42.71], [-4.81, 4.25, 39.56], [-1.92, 3.29, 39.56], [-1.87, 3.31, 36.43], [-4.8, 4.24, 36.41], [-4.79, 4.34, 33.36], [-3.25, 2.41, 32.1], [-7.7, 5.21, 49.07], [-6.75, 8.09, 48.95], [-0.96, 6.18, 45.87], [-7.69, 5.22, 45.93], [-7.69, 5.22, 42.71], [-0.96, 6.18, 42.71], [-0.96, 6.18, 39.56], [-7.69, 5.22, 39.56], [-7.8, 5.09, 36.35], [-0.96, 6.22, 36.44], [-0.46, 6.8, 31.5], [-7.77, 4.91, 32.89], [-5.78, 1.36, 49.07], [-4.83, 4.24, 48.95], [-8.65, 2.33, 45.87], [-5.77, 1.37, 45.93], [-5.77, 1.37, 42.71], [-8.65, 2.33, 42.71], [-8.65, 2.33, 39.56], [-5.77, 1.37, 39.56], [-5.85, 1.35, 36.34], [-8.68, 2.3, 36.58], [-0.18, 2.71, 31.82], [-5.47, 9.64, 31.96]], "largest_force_eV_per_A": 0.037}, "notes_on_the_results": {"warnings": ["Ca₃SnO's bare levels, and so the dipole, are those of its partly filled plane, and may be far from a real surface's. So may the line-up, where the crystals hardly bond.", "r²SCAN all but closes Ca₃SnO's gap, so its edges are less sure.", "In r²SCAN's narrower gaps the two crystals' bands overlap, so charge that passes between them may make the offsets too small.", "The joined cell has rearranged, moving an atom of H in CsH by 2.0 Å, and another search could end elsewhere.", "The crystals have begun to react or mix, and the values include that. These atoms have lost at least half of their shortest bonds to their own crystal, and are bonded to the other: 1 H of CsH (from Cs to Ca)."]}, "run_times": ["structure search with the learned potential PET-MAD and D3 (160 atoms): 247 s on 16 vCPUs (AMD EPYC).", "r²SCAN+rVV10 potentials and edges of a bulk crystal in our DFT code, 2 runs (2 to 5 atoms): 3 to 4 s each on 16 vCPUs (AMD EPYC).", "HSE06 band edges of a bulk crystal in our DFT code, 2 runs (2 to 5 atoms): 4 to 8 s each on 16 vCPUs (AMD EPYC).", "r²SCAN+rVV10 relaxation of a slab in our DFT code (160 atoms): 5,414 s on 16 vCPUs (Intel Xeon).", "r²SCAN+rVV10 single point of a slab in our DFT code (160 atoms): 840 s on 16 vCPUs (Intel Xeon).", "r²SCAN+rVV10 relaxation of a slab in our DFT code, 2 runs (60 to 100 atoms): 43 to 82 s each on 16 vCPUs (AMD EPYC, Intel Xeon).", "r²SCAN+rVV10 single point of a slab in our DFT code, 2 runs (60 to 100 atoms): 25 to 46 s each on 16 vCPUs (AMD EPYC, Intel Xeon)."]}